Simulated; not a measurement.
{"series": "Guests on sites of P at the antiphase boundary on (1 1 0) in zinc-blende GaP", "what_changes": "the guest", "about": "These values are gathered from the members' own records, and the series may have further members that aren't given here. A pair of members is compared in the methods that have both. The methods disagree on it if two put it in opposite orders, each by more than any stated margin, and it's otherwise too close to tell if one is within that margin. Signs are counted likewise. A percentage is null where the mean size is within the margin. Agreement between methods doesn't show that they're right.", "quantities": [{"quantity": "the segregation energy on the site nearest the fault's middle, in eV", "methods_and_checks": ["Each energy is against a site far from the fault, and is negative where the fault binds the guest. r²SCAN relaxed a member in VASP 6.6.1, with plane waves and PAW, and any other functional is a single point on that structure, scaled to its own volume but for HSE06, which had one k-point and adds r²SCAN's change from that to its mesh. No segregation energy has been checked against a measurement. Any checks and tests that are quoted were made in another program, our DFT code, on like cells. On 33 cases in semiconductors, the two programs' segregation energies differed on average by 0.005 eV (2%) in r²SCAN and 0.004 (2%) in HSE06, and at most by 0.04 of 1.5 eV."], "members": [{"member": "a vacancy of P, at a charge of +1", "note": "The two farthest sites differ by 0.115 eV, or 14% of the largest energy near the fault, so the reference is that uncertain.", "r2SCAN": -0.83, "HSE06": -0.854, "PBEsol": -0.661}, {"member": "C on a site of P, at a charge of −1", "note": "The two farthest sites differ by 0.070 eV, or 89% of the largest energy near the fault, so the reference is that uncertain.", "r2SCAN": -0.051, "HSE06": -0.065, "PBEsol": -0.09}, {"member": "N on a site of P, neutral", "note": "The two farthest sites differ by 0.111 eV, or 38% of the largest energy near the fault, so the reference is that uncertain.", "r2SCAN": 0.289, "HSE06": 0.253, "PBEsol": 0.225}, {"member": "Si on a site of P, at a charge of −1", "note": "The two farthest sites differ by 0.050 eV, or 10% of the largest energy near the fault, so the reference is that uncertain.", "r2SCAN": -0.522, "HSE06": -0.518, "PBEsol": -0.464}, {"member": "S on a site of P, at a charge of +1", "r2SCAN": 0.569, "HSE06": 0.554, "PBEsol": 0.519}, {"member": "Ge on a site of P, at a charge of −1", "note": "The two farthest sites differ by 0.059 eV, or 15% of the largest energy near the fault, so the reference is that uncertain.", "r2SCAN": -0.399, "HSE06": -0.41, "PBEsol": -0.346}, {"member": "As on a site of P, neutral", "note": "The two farthest sites differ by 0.024 eV, or 73% of the largest energy near the fault, so the reference is that uncertain.", "r2SCAN": 0.021, "HSE06": 0.023, "PBEsol": 0.026}, {"member": "Se on a site of P, at a charge of +1", "r2SCAN": 0.528, "HSE06": 0.523, "PBEsol": 0.484}, {"member": "Sn on a site of P, at a charge of −1", "note": "The two farthest sites differ by 0.121 eV, or 20% of the largest energy near the fault, so the reference is that uncertain.", "r2SCAN": -0.599, "HSE06": -0.595, "PBEsol": -0.501}, {"member": "Sb on a site of P, neutral", "note": "The two farthest sites differ by 0.081 eV, or 40% of the largest energy near the fault, so the reference is that uncertain.", "r2SCAN": -0.201, "HSE06": -0.187, "PBEsol": -0.157}, {"member": "Te on a site of P, at a charge of +1", "note": "The two farthest sites differ by 0.060 eV, or 21% of the largest energy near the fault, so the reference is that uncertain.", "r2SCAN": 0.282, "HSE06": 0.292, "PBEsol": 0.275}, {"member": "Bi on a site of P, neutral", "note": "The two farthest sites differ by 0.103 eV, or 40% of the largest energy near the fault, so the reference is that uncertain.", "r2SCAN": -0.26, "HSE06": -0.239, "PBEsol": -0.205}], "agreement": {"margin": 0.01, "all methods": {"on_each_member's_sign": {"agree": 12, "disagree": 0}, "on_each_pair's_order": {"agree": 65, "disagree": 0, "too_close_to_tell": 1}}, "HSE06 against r2SCAN": {"on_each_member's_sign": {"agree": 12, "disagree": 0}, "on_each_pair's_order": {"agree": 65, "disagree": 0, "too_close_to_tell": 1}, "mean_difference": -0.00417, "mean_absolute_difference_as_percent_of_the_mean_size": 3.5, "mean_absolute_difference_in_changes_between_members_as_percent_of_their_mean_size": 3.6}, "PBEsol against r2SCAN": {"on_each_member's_sign": {"agree": 12, "disagree": 0}, "on_each_pair's_order": {"agree": 65, "disagree": 0, "too_close_to_tell": 1}, "mean_difference": 0.0232, "mean_absolute_difference_as_percent_of_the_mean_size": 15.1, "mean_absolute_difference_in_changes_between_members_as_percent_of_their_mean_size": 14.9}}}, {"quantity": "the segregation energy on the next site, 2.9 Å from the fault's middle, in eV", "methods_and_checks": ["Each energy is against a site far from the fault, and is negative where the fault binds the guest. r²SCAN relaxed a member in VASP 6.6.1, with plane waves and PAW, and any other functional is a single point on that structure, scaled to its own volume but for HSE06, which had one k-point and adds r²SCAN's change from that to its mesh. No segregation energy has been checked against a measurement. Any checks and tests that are quoted were made in another program, our DFT code, on like cells. On 33 cases in semiconductors, the two programs' segregation energies differed on average by 0.005 eV (2%) in r²SCAN and 0.004 (2%) in HSE06, and at most by 0.04 of 1.5 eV."], "members": [{"member": "a vacancy of P, at a charge of +1", "note": "The two farthest sites differ by 0.115 eV, or 14% of the largest energy near the fault, so the reference is that uncertain.", "r2SCAN": -0.359, "HSE06": -0.347, "PBEsol": -0.374}, {"member": "C on a site of P, at a charge of −1", "note": "The two farthest sites differ by 0.070 eV, or 89% of the largest energy near the fault, so the reference is that uncertain.", "r2SCAN": -0.079, "HSE06": -0.082, "PBEsol": -0.077}, {"member": "N on a site of P, neutral", "note": "The two farthest sites differ by 0.111 eV, or 38% of the largest energy near the fault, so the reference is that uncertain.", "r2SCAN": -0.214, "HSE06": -0.217, "PBEsol": -0.206}, {"member": "Si on a site of P, at a charge of −1", "note": "The two farthest sites differ by 0.050 eV, or 10% of the largest energy near the fault, so the reference is that uncertain.", "r2SCAN": 0.075, "HSE06": 0.077, "PBEsol": 0.071}, {"member": "S on a site of P, at a charge of +1", "r2SCAN": -0.057, "HSE06": -0.059, "PBEsol": -0.059}, {"member": "Ge on a site of P, at a charge of −1", "note": "The two farthest sites differ by 0.059 eV, or 15% of the largest energy near the fault, so the reference is that uncertain.", "r2SCAN": 0.087, "HSE06": 0.09, "PBEsol": 0.082}, {"member": "As on a site of P, neutral", "note": "The two farthest sites differ by 0.024 eV, or 73% of the largest energy near the fault, so the reference is that uncertain.", "r2SCAN": 0.033, "HSE06": 0.033, "PBEsol": 0.032}, {"member": "Se on a site of P, at a charge of +1", "r2SCAN": -0.008, "HSE06": -0.01, "PBEsol": -0.013}, {"member": "Sn on a site of P, at a charge of −1", "note": "The two farthest sites differ by 0.121 eV, or 20% of the largest energy near the fault, so the reference is that uncertain.", "r2SCAN": 0.137, "HSE06": 0.141, "PBEsol": 0.132}, {"member": "Sb on a site of P, neutral", "note": "The two farthest sites differ by 0.081 eV, or 40% of the largest energy near the fault, so the reference is that uncertain.", "r2SCAN": 0.095, "HSE06": 0.097, "PBEsol": 0.092}, {"member": "Te on a site of P, at a charge of +1", "note": "The two farthest sites differ by 0.060 eV, or 21% of the largest energy near the fault, so the reference is that uncertain.", "r2SCAN": 0.061, "HSE06": 0.061, "PBEsol": 0.055}, {"member": "Bi on a site of P, neutral", "note": "The two farthest sites differ by 0.103 eV, or 40% of the largest energy near the fault, so the reference is that uncertain.", "r2SCAN": 0.112, "HSE06": 0.114, "PBEsol": 0.107}], "agreement": {"margin": 0.01, "all methods": {"on_each_member's_sign": {"agree": 11, "disagree": 0, "too_close_to_tell": 1}, "on_each_pair's_order": {"agree": 65, "disagree": 0, "too_close_to_tell": 1}}, "HSE06 against r2SCAN": {"on_each_member's_sign": {"agree": 11, "disagree": 0, "too_close_to_tell": 1}, "on_each_pair's_order": {"agree": 65, "disagree": 0, "too_close_to_tell": 1}, "mean_difference": 0.00125, "mean_absolute_difference_as_percent_of_the_mean_size": 2.7, "mean_absolute_difference_in_changes_between_members_as_percent_of_their_mean_size": 2.7}, "PBEsol against r2SCAN": {"on_each_member's_sign": {"agree": 11, "disagree": 0, "too_close_to_tell": 1}, "on_each_pair's_order": {"agree": 65, "disagree": 0, "too_close_to_tell": 1}, "mean_difference": -0.00342, "mean_absolute_difference_as_percent_of_the_mean_size": 4.6, "mean_absolute_difference_in_changes_between_members_as_percent_of_their_mean_size": 3.5}}}]}